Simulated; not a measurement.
{"formula": "Zr6IrGe2", "space_group": "P-62m", "property": "plasma frequency and Fermi velocity", "method": {"name": "r²SCAN", "program": "The DFT code and BoltzTraP2 26.3.1", "known_error": "In our tests on 28 metals, its plasma frequencies missed the measured ones by 13% in the median and were mostly too high, most of all in the magnets Fe and FeSn, at 1.7 and 2.6 times the measured."}, "notes": ["BoltzTraP2 interpolated the bands from 247 irreducible k-points. The sums over the Fermi surface are at 300 K, without spin–orbit coupling. The plasma frequency is Drude's, unscreened. All electrons are taken to have one mean free path λ, which isn't calculated. Correlations that make electrons heavier are left out."], "values": {"plasma_frequency_eV": 3.11, "rms_fermi_velocity_1e5_m_per_s": 2.57, "resistivity_times_mean_free_path_1e-16_ohm_m2": 14.0, "lowest_plasma_frequency_eV": 2.34, "highest_plasma_frequency_eV": 4.24, "resistivity_times_mean_free_path_along_best_axis_1e-16_ohm_m2": 8.01, "resistivity_times_mean_free_path_along_worst_axis_1e-16_ohm_m2": 22.4}, "structure": {"cell": {"a": 7.61, "c": 3.635}, "sites": [["Zr", "3f", 0.4113, 0, 0], ["Zr", "3g", 0.7423, 0, 0.5], ["Ir", "1a", 0, 0, 0], ["Ge", "2d", "1/3", "2/3", 0.5]], "relaxed_in": "r²SCAN", "starting_structure": "a guess, made by putting other elements into a known structure and scaling its cell"}, "ground_state": {"method": "r²SCAN", "program": "dft", "energy_above_hull_meV_per_atom": 63, "magnetic_order": "none"}, "notes_on_the_results": {"notes": ["The plasma frequency is 2.34 eV in the ab plane and 4.24 along c, with a root mean square of 3.11. On their own k-mesh, these sums have 1.13 states per eV and atom at the Fermi level.", "The resistivity times λ is 22.4 × 10⁻¹⁶ Ω m² in the ab plane and 8.01 along c, with a harmonic mean of 14.0."]}, "run_times": {"this_property": ["r²SCAN single point with band energies (9 atoms, 275 k-points, bands at 49 k-points): 17 s on 4 vCPUs (AMD EPYC).", "r²SCAN single point with band energies, 4 runs (9 atoms, 275 k-points): from 10 s (bands at 120 k-points) to 21 s (bands at 320 k-points) on 16 vCPUs (AMD EPYC), summing to 64 s.", "BoltzTraP2, band interpolation and Boltzmann transport, 3 runs (9 atoms, 9 bands): from 3 s (49 irreducible k-points) to 4 s (247 irreducible k-points) on 4 vCPUs (AMD EPYC), summing to 10 s.", "Together these used 19 vCPU-minutes."]}}